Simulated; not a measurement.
{"formula": "Ti4Ir2O", "space_group": "Fd-3m", "property": "Bader charges", "method": {"name": "r²SCAN, with Bader's analysis of the density", "program": "our DFT code", "known_error": "In our tests on over 100 crystals, our DFT code's and VASP's mean charges of an element differed by 0.01 e in the median, and by about 0.3 e at most, in perchlorates, where our DFT code's match a calculation with all the electrons."}, "notes": ["A Bader charge is not an oxidation state: in a salt it's usually smaller, and in an alloy it also counts how the atoms share the space.", "Our own script averages the atoms' charges, and gives any maximum of the density on a bond between two like atoms of a non-metal or metalloid to those atoms.", "Electrons between the atoms, as in an electride, count as an atom's unless the density has a maximum there.", "The values leave out spin–orbit coupling."], "caution": "The crystal's structure or ground state is in some doubt; see the notes after the results.", "values": {"mean_charges_e": {"Ti": 1.48, "Ir": -2.23, "O": -1.44}, "mean_basin_volumes_Å3": {"Ti": 9.7, "Ir": 24.3, "O": 10.3}}, "structure": {"origin_choice": 2, "cell": {"a": 11.614}, "sites": [["Ti", "16c", 0, 0, 0], ["Ti", "48f", 0.442, 0.125, 0.125], ["Ir", "32e", 0.2161, 0.2161, 0.2161], ["O", "16d", 0.5, 0.5, 0.5]], "relaxed_in": "r²SCAN", "starting_structure": "a guess, made by putting other elements into another crystal's structure, and relaxing or resizing it with learned potentials"}, "ground_state": {"method": "r²SCAN", "program": "our DFT code", "energy_above_hull_meV_per_atom": 0, "magnetic_order": "ferromagnetic", "kind_of_order_is_decided_in_this_method": false}, "notes_on_the_results": {"notes": ["The remaining notes are on the crystal's structure and ground state.", "The magnetic order is undecided, since the lowest states are too close to rank with confidence. DFT often gives a metal weak moments that the real one lacks, so this one's may not be real."]}, "run_times": {"this_property": ["Our DFT code, r²SCAN single point with Bader charges (28 atoms, 6×6×6 k-mesh, spin-polarised): 48 s on 16 vCPUs (AMD EPYC)."]}}